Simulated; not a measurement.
{"formula": "Sr2ZrTe4", "space_group": "Pbam", "property": "orbital make-up of the electronic states", "method": {"name": "r²SCAN+rVV10, with Löwdin's projections of the states", "program": "our DFT code", "known_error": "In our tests on 61 crystals, our DFT code and VASP agreed within 0.05 eV on a centre and 1 point on a share nine times in ten, but another choice of orbitals often changes a share by 10 to 60% of itself, and typically moves a centre by 0.1 eV, or by 0.3 for an early metal's d and 0.7 for a metal's p."}, "notes": ["Our DFT code projects the states on free atoms' orbitals, made orthogonal by Löwdin's method, and our own script averages over energy, so counts and shares are approximate.", "A shell's centre is the mean energy of the middle 80% of its filled states, over all its element's atoms, and its marks are the means around their 10% and 90% points. Its count includes its share of the bonds, so a formally empty shell has one too.", "Energies are from the valence-band top, and states are counted down to −17 eV. A shell may have gaps between its marks, so its centre is a mean and needn't be a level. Weight in a distant band can pull a mark far out, and the centre too.", "The shares of the highest filled and the lowest empty state are means over any states that are degenerate with them. Those within 0.3 eV can differ, since a flatter band nearby can outweigh that state.", "The rest of the states lies in shells that aren't named, such as most elements' outer s, or in no orbital, as between the atoms. Most metals' empty p shells aren't projected on, so their neighbours' counts and shares take in part of that weight.", "The empty d shell of Sr is projected on for the shares, and not for the counts.", "The d shell of Sr is wide enough to take in part of the neighbours' states, so its weight in the filled states can be too high.", "These states are calculated without spin–orbit coupling, which would split Te 5p.", "The remaining notes are on the crystal's structure and ground state.", "Without spin–orbit coupling, a narrow gap in r²SCAN+rVV10 of a compound of Sb, Te, Hg or Tl can be too wide as well as too narrow.", "With spin–orbit coupling a gap in r²SCAN+rVV10 is usually too narrow, so it needn't be nearer the real one than the gap without."], "structure": {"cell": {"a": 8.218, "b": 13.367, "c": 4.445}, "sites": [["Sr", "4g", 0.0968, 0.3206, 0], ["Zr", "2b", 0, 0, 0.5], ["Te", "4g", 0.2282, 0.0511, 0], ["Te", "4h", 0.1186, 0.7975, 0.5]], "relaxed_in": "r²SCAN+rVV10", "starting_structure": "a guess, made by putting other elements into a known structure and scaling its cell"}, "values": {"filled_shells": {"Zr 4d": {"electrons_per_atom": 2.6, "centre_eV": null, "lower_mark_eV": null, "upper_mark_eV": -1.5}, "Te 5s": {"electrons_per_atom": 1.8, "centre_eV": -10.6, "lower_mark_eV": -11.1, "upper_mark_eV": -9.9}, "Te 5p": {"electrons_per_atom": 5.0, "centre_eV": -2.18, "lower_mark_eV": -3.5, "upper_mark_eV": -0.9}}, "shares_within_0.3_eV_of_the_valence_band_top_percent": {"Te 5p": 91, "Sr 4d": 3, "Zr 4d": 3, "Te 5s": 1, "the rest": 2}, "shares_within_0.3_eV_of_the_conduction_band_bottom_percent": {"Zr 4d": 80, "Te 5p": 9, "Sr 4d": 3, "Te 5s": 1, "the rest": 7}, "shares_of_the_highest_filled_state_percent": {"Te 5p": 96, "Sr 4d": 2, "the rest": 2}, "shares_of_the_lowest_empty_state_percent": {"Zr 4d": 81, "Sr 4d": 8, "Te 5p": 3, "the rest": 8}}, "ground_state": {"method": "r²SCAN+rVV10", "program": "our DFT code", "energy_above_hull_meV_per_atom": 88, "magnetic_order": "none"}, "notes_on_the_results": {"notes": ["Part of Zr 4d lies far down, among the s bands, which pull its lower mark down to −7.0 eV, and can pull its centre too, which comes out at −2.68 eV, so neither is given as a value."]}, "run_times": {"this_property": ["Our DFT code, r²SCAN+rVV10 single point with density of states, 2 runs (14 atoms, 84 k-points, 455-point k-mesh for the density of states): 40 to 44 s each on 16 vCPUs (AMD EPYC).", "Of these, the runs added for the analysis of the shells (methods run: r²SCAN+rVV10) used 12 vCPU-minutes.", "Of these, the runs added for the analysis of the band edges (methods run: r²SCAN+rVV10) used 11 vCPU-minutes.", "A calculation may also rest on runs that weren't added for it."]}}